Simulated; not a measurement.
{"material": "amorphous As₅₄Se₃₄Te₁₂", "family": "chalcogenide glasses", "design": {"Ge": 0, "As": 54, "Sb": 0, "Si": 0, "Ga": 0, "chalcogens": {"Se": 74, "Te": 26}}, "nominal_atomic_percent": {"As": 54, "Se": 34.04, "Te": 11.96}, "method": "One small cell of this glass, which a learned potential quenched from the melt. r²SCAN-D3 in the DFT code relaxed the atoms without spin, in a cell whose volume the potential had set, and HSE06 was run on the result. A gap lies between a cell's highest filled and lowest empty levels at Γ. The gap without tail states leaves about four orbitals per hundred atoms out of each band. The formation energy is from the elements' crystals, with no correction. The quench is many orders of magnitude faster than any real melt's, and the glass has no hydrogen or pores, so a deposited film may be denser or lighter. This composition may crystallise or unmix when it is really melted. In tests r²SCAN-D3 lowered the potential's resting cells by 20 to 75 meV/atom, so the potential's structures are approximate.", "check_against_measurements": "None of these values has been checked against measurements.", "atoms_in_the_cell": {"As": 44, "Se": 28, "Te": 10}, "shows_crystalline_order": false, "formation_energy_ev_per_atom": 0.031, "r2scan_gap_ev": 0.491, "r2scan_gap_without_tail_states_ev": 1.414, "hse06_gap_ev": 0.803, "hse06_gap_without_tail_states_ev": 1.833, "relaxation": {"converged": true, "steps": 24, "energy_change_ev": -2.982, "largest_force_left_ev_per_angstrom": 0.045}, "structure_from_the_learned_potential": {"cubic_cell_side_angstrom": 13.531, "positions_angstrom": {"As": [[7.725, 3.064, 10.956], [11.119, 9.868, 5.281], [7.917, 10.931, 4.448], [11.239, 6.352, 12.38], [2.787, 2.826, 1.631], [9.404, 6.976, 5.783], [5.036, 7.489, 9.411], [3.351, 10.889, 10.029], [6.521, 9.731, 12.222], [11.76, 5.954, 1.481], [5.235, 9.873, 8.693], [12.052, 7.664, 5.944], [2.627, 8.842, 11.265], [0.576, 3.61, 0.847], [8.389, 7.731, 7.914], [6.544, 4.473, 5.472], [9.941, 1.887, 8.6], [6.341, 7.536, 4.895], [8.965, 2.21, 4.879], [5.921, 9.908, 1.896], [10.303, 0.69, 6.391], [10.164, 9.053, 9.044], [0.167, 2.316, 7.763], [5.85, 6.599, 2.585], [4.874, 7.869, 11.85], [10.371, 10.94, 7.388], [11.922, 8.743, 12.139], [0.82, 12.398, 7.05], [2.697, 4.211, 5.171], [1.548, 1.414, 3.338], [1.581, 9.865, 4.672], [9.916, 9.822, 13.218], [5.579, 2.036, 11.824], [2.178, 2.67, 11.451], [9.116, 5.592, 8.961], [1.236, 5.822, 13.393], [10.909, 0.221, 0.273], [13.199, 11.941, 2.485], [12.61, 13.45, 10.082], [4.449, 4.918, 6.768], [8.76, 3.4, 0.829], [13.11, 11.318, 5.021], [6.629, 12.994, 3.92], [12.287, 8.262, 2.34]], "Se": [[10.19, 13.394, 9.94], [4.255, 7.199, 6.012], [4.033, 2.171, 9.981], [5.636, 9.878, 4.451], [5.576, 4.305, 3.279], [2.746, 1.248, 13.351], [8.557, 0.63, 3.086], [1.016, 7.722, 5.593], [9.852, 4.829, 6.755], [13.318, 5.57, 11.479], [13.495, 9.002, 0.386], [11.943, 3.14, 9.191], [8.322, 8.114, 12.626], [2.626, 10.885, 6.62], [1.975, 12.69, 2.638], [13.288, 11.377, 8.962], [5.847, 12.296, 1.73], [13.346, 4.619, 2.872], [11.983, 0.482, 2.449], [6.955, 4.523, 9.189], [6.356, 13.34, 11.399], [10.129, 9.246, 2.011], [8.02, 11.187, 6.818], [2.625, 7.527, 9.257], [6.842, 2.128, 6.026], [7.2, 10.316, 9.972], [7.738, 4.762, 12.667], [3.479, 6.985, 2.276]], "Te": [[12.963, 12.644, 12.57], [0.872, 4.74, 7.013], [12.438, 1.826, 5.49], [3.395, 4.9, 12.255], [9.411, 5.406, 2.461], [3.192, 1.647, 5.352], [3.38, 9.36, 1.369], [4.306, 11.982, 12.236], [12.344, 7.728, 8.524], [11.012, 2.77, 13.093]]}}, "structure_relaxed_by_dft": {"cubic_cell_side_angstrom": 13.531, "positions_angstrom": {"As": [[7.602, 3.318, 11.009], [11.111, 9.876, 5.23], [7.47, 10.73, 4.952], [11.122, 6.179, 12.312], [2.851, 2.683, 1.171], [9.018, 6.922, 5.873], [4.468, 8.325, 9.098], [3.253, 11.729, 10.354], [6.296, 9.554, 12.325], [11.777, 5.751, 1.167], [5.009, 10.74, 8.903], [12.215, 7.717, 5.867], [2.395, 9.641, 11.421], [0.725, 4.009, 1.254], [8.01, 7.996, 7.899], [6.918, 3.89, 5.24], [10.165, 2.025, 8.323], [6.87, 7.011, 4.557], [9.23, 1.665, 4.696], [5.794, 9.374, 2.794], [11.036, 0.918, 6.241], [9.953, 9.176, 8.89], [0.319, 2.602, 7.444], [6.298, 5.772, 2.368], [4.384, 8.161, 11.563], [10.421, 11.053, 7.352], [11.645, 8.587, 12.125], [0.451, 12.664, 6.986], [3.122, 4.226, 5.247], [1.594, 1.517, 3.019], [1.699, 10.139, 4.732], [9.538, 9.578, 13.027], [5.494, 2.226, 11.851], [2.033, 2.722, 10.961], [8.776, 6.01, 9.215], [1.444, 5.938, 13.339], [10.85, 13.497, 0.208], [13.262, 11.996, 2.493], [12.522, 13.428, 10.034], [5.06, 4.367, 6.817], [8.966, 2.883, 0.905], [13.068, 11.367, 4.963], [6.721, 12.781, 3.793], [11.817, 7.997, 2.229]], "Se": [[10.154, 0.011, 9.744], [5.176, 6.738, 6.205], [4.113, 1.997, 9.906], [5.105, 10.046, 5.037], [5.779, 3.541, 3.066], [1.734, 1.405, 12.958], [9.054, 13.201, 3.332], [1.108, 8.024, 5.624], [9.151, 4.858, 7.092], [13.351, 5.64, 11.534], [13.121, 8.899, 0.45], [12.088, 3.234, 9.074], [8.082, 7.81, 12.276], [2.528, 11.546, 6.566], [2.019, 12.707, 2.52], [13.234, 11.379, 8.883], [6.283, 11.559, 1.777], [0.711, 5.131, 3.321], [12.176, 0.548, 2.202], [6.6, 5.186, 9.889], [6.567, 0.064, 11.729], [9.786, 9.211, 1.87], [8.09, 11.74, 7.009], [2.066, 8.49, 9.319], [7.239, 1.621, 6.041], [6.972, 10.518, 10.219], [7.862, 4.52, 13.078], [3.906, 6.292, 2.486]], "Te": [[12.618, 12.133, 12.326], [1.556, 4.903, 7.349], [12.444, 2.908, 5.265], [3.235, 4.907, 11.736], [9.869, 4.71, 2.596], [3.117, 1.614, 5.187], [3.593, 8.656, 1.533], [4.542, 12.324, 12.56], [12.032, 7.681, 8.505], [11.02, 2.44, 12.855]]}}, "run_times": ["a learned potential's quench at 0.5 K/ps in LAMMPS, 4 melts to a run, 4 runs (400 atoms): 4,706 to 7,000 s each on 4 vCPUs (AMD EPYC, Intel Xeon).", "a learned potential's quench of 6 small cells in LAMMPS (82 atoms): 233 s on 4 vCPUs (AMD EPYC).", "r²SCAN-D3 relaxation, 6 runs (80 to 82 atoms): 232 to 353 s each on 16 vCPUs (AMD EPYC, Intel Xeon).", "r²SCAN-D3 single point, 6 runs (80 to 82 atoms): 9 to 39 s each on 16 vCPUs (AMD EPYC, Intel Xeon).", "HSE06 single point, 6 runs (80 to 82 atoms): 39 to 99 s each on 16 vCPUs (AMD EPYC, Intel Xeon)."]}